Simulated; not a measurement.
{"formula": "FrHg5Cl11", "space_group": "C2/m", "property": "orbital make-up of the electronic states", "method": {"name": "r²SCAN+rVV10, with Löwdin's projections of the states", "program": "our DFT code", "known_error": "In our tests on 61 crystals, our DFT code and VASP agreed within 0.05 eV on a centre and 1 point on a share nine times in ten, but another choice of orbitals often changes a share by 10 to 60% of itself, and typically moves a centre by 0.1 eV, or by 0.3 for an early metal's d and 0.7 for a metal's p."}, "notes": ["Our DFT code projects the states on free atoms' orbitals, made orthogonal by Löwdin's method, and our own script averages over energy, so counts and shares are approximate.", "A shell's centre is the mean energy of the middle 80% of its filled states, over all its element's atoms, and its marks are the means around their 10% and 90% points. Its count includes its share of the bonds, so a formally empty shell has one too.", "Energies are from the valence-band top, and states are counted down to −17 eV. A shell may have gaps between its marks, so its centre is a mean and needn't be a level. Weight in a distant band can pull a mark far out, and the centre too.", "The shares of the highest filled and the lowest empty state are means over any states that are degenerate with them. Those within 0.3 eV can differ, since a flatter band nearby can outweigh that state.", "These states are calculated without spin–orbit coupling, which would split Hg 5d.", "The remaining notes are on the crystal's structure and ground state.", "Nearly all the compounds of Fr from which the hull is built are copies of like elements' compounds, so a missing competing phase is likelier than usual.", "The gap of a halide in r²SCAN+rVV10 is typically 25 to 35% too narrow, by our tests."], "caution": "Some of these results are doubtful; see the notes after them.", "structure": {"cell": {"a": 11.724, "b": 14.019, "c": 6.698, "beta": 119.76}, "sites": [["Fr", "2a", 0, 0, 0], ["Hg", "2b", 0, 0.5, 0], ["Hg", "8j", 0.1862, 0.1706, 0.6857], ["Cl", "2c", 0, 0, 0.5], ["Cl", "4i", 0.3472, 0, 0.6092], ["Cl", "8j", 0.0768, 0.2259, 0.3056], ["Cl", "8j", 0.2027, 0.3752, 0.9289]], "relaxed_in": "r²SCAN+rVV10", "starting_structure": "a guess, made by putting other elements into another crystal's structure, with its cell estimated from like compounds, by learned potentials and a fit to DFT's volumes"}, "values": {"filled_shells": {"Hg 5d": {"electrons_per_atom": 9.9, "centre_eV": -5.29, "lower_mark_eV": -6.1, "upper_mark_eV": -3.8}, "Cl 3p": {"electrons_per_atom": 5.6, "centre_eV": -1.52, "lower_mark_eV": -4.2, "upper_mark_eV": -0.4}}, "shares_within_0.3_eV_of_the_valence_band_top_percent": {"Cl 3p": 88, "Hg 5d": 8, "the rest": 4}, "shares_within_0.3_eV_of_the_conduction_band_bottom_percent": {"Cl 3p": 33, "Hg 5d": 6, "the rest": 61}, "shares_of_the_highest_filled_state_percent": {"Cl 3p": 87, "Hg 5d": 8, "the rest": 5}, "shares_of_the_lowest_empty_state_percent": {"Cl 3p": 31, "Hg 5d": 6, "the rest": 62}}, "ground_state": {"method": "r²SCAN+rVV10", "program": "our DFT code", "energy_above_hull_meV_per_atom": 0, "magnetic_order": "none"}, "notes_on_the_results": {"notes": ["The rest of the states lies in shells that aren't named, such as most elements' outer s, or in no orbital, as between the atoms. At the conduction-band bottom it is so large that the named shells are a poor description. Most metals' empty p shells aren't projected on, so their neighbours' counts and shares take in part of that weight."]}, "run_times": {"this_property": ["Our DFT code, r²SCAN+rVV10 single point with density of states (17 atoms, 45 k-points, 490-point k-mesh for the density of states): 1.8 min on 16 vCPUs (Intel Xeon)."]}}